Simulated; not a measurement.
{"property": "how strain changes a point defect's energies", "host": "monoclinic ZrO2", "formula": "ZrO2", "defect": "N on a site of O paired with Sr on a site of Zr", "symbol": "N_O–Sr_Zr", "method": "Plane-wave PAW DFT, in a supercell of 144 sites with one k-point away from Γ, Gaussian smearing of 0.01 eV and no symmetry, at 0 K and without vibrations, dispersion or spin–orbit coupling. Each charge starts from its own lowest site, structure and spin, which a search of many sites, rebonded shapes and random moves had found in r²SCAN and HSE06, without strain and with an older build. HSE06 relaxed the atoms to 0.005 eV/Å without strain, and to 0.01 at each strain of the series. DD-r²SCAN and r²SCAN each moved the atoms again, without strain. Each method has its own lattice and elastic constants, and its cutoff's middle is 510 eV in HSE06, 570 eV in DD-r²SCAN and 570 eV in r²SCAN. DD-r²SCAN is a dielectric-dependent global hybrid on r²SCAN, whose 20.6% of exact exchange is the inverse of r²SCAN's optical permittivity. Each relaxed cell was searched for lower electronic states, with an open shell's net spin held. A strained one starts from the unstrained structure and magnetic order, so another form may come lower under strain. Dipoles come from the stress less the perfect supercell's, averaged over the defect's own symmetry. Charged formation energies have Kumagai and Oba's correction, with r²SCAN's static permittivity and its slope in the strain. Their dipoles take the band edge's own slope, in place of the program's estimated offset.", "known_error": "Against measurements, and as a share of their mean size, HSE06 missed the volumes of 12 dopants in Si, Ge, GaAs and diamond by 20% on average, the pressure shifts of 16 levels in Si, Ge, GaAs and InP by 19%, and the traceless dipoles of 6 defects in Si and diamond by 26%, with every clear sign right. Most of those levels' shifts are largely the band's own. No other host was checked, and so no oxide or nitride.", "definitions": "Strain and stress are positive in tension. The conventional cell's a lies along x and its b in the plane of x and y, and tensors are listed as xx, yy, zz, yz, xz and xy. The elastic dipole is minus the formation energy's slope in the strain, with the atoms' chemical potentials fixed. The relaxation volume is that energy's slope in the pressure, where 1 Å³ is 6.24 meV/GPa. It's the crystal's change of volume at a fixed number of sites. An atom's listed neighbours are only its nearest, and may leave out bonds that are over about a tenth longer. A charged defect's values depend on where its electrons go, and have the Fermi level tied to the valence band's top unless they name the conduction band. Where a strain splits either edge, dipoles and slopes take its mean, while the series takes the highest valence state and the lowest conduction one. Under biaxial strain the crystal is a film on the named plane with a free face, and under uniaxial stress a bar along the named direction with free sides, both by linear elasticity. The values hold only for the printed form and its copies under the host's symmetry. Any form on an unlike site or along an unlike bond wasn't strained, though it can lie close in energy and have slopes of the other sign.", "notes": ["By the search it can also take the charge -3, -1, 0 and +5, at which it wasn't strained.", "All the methods share a supercell and k-point that needn't have the host's symmetry. Where an unpaired electron has nearly equal orbitals to choose from, that can pick one or turn the dipole."], "host_crystal": {"space_group": "P2_1/c", "a_b_c_Å": {"HSE06": [5.15, 5.197, 5.323], "DD-r²SCAN": [5.135, 5.199, 5.305], "r²SCAN": [5.153, 5.225, 5.33]}, "β_in_HSE06_degrees": 99.6, "volume_per_atom_Å3": {"HSE06": 11.71, "DD-r²SCAN": 11.65, "r²SCAN": 11.8}, "bulk_modulus_GPa": {"HSE06": 203, "DD-r²SCAN": 185, "r²SCAN": 176}, "elastic_constants_in_HSE06_GPa": {"C11": 344, "C12": 177, "C13": 107, "C15": 45, "C22": 393, "C23": 170, "C25": -6, "C33": 293, "C35": 1, "C44": 87, "C46": -10, "C55": 92, "C66": 130}, "band_gap_eV": {"HSE06": 5.3, "DD-r²SCAN": 6.02, "r²SCAN": 4.15}, "gap_under_pressure_meV_per_GPa": {"HSE06": -3.6, "DD-r²SCAN": 1.9, "r²SCAN": 0.8}, "dipole_to_add_per_unit_charge_for_the_conduction_band_in_HSE06_eV": [0.1, 3.7, -3.5, 0.0, -2.1, 0.0]}, "states": [{"charge": 3, "net_spin_μB": 0, "structure_in_HSE06": {"point_group_within_0.1_Å": "1", "in_words": "One N lies between the sites, with 2 O at 1.24 to 1.25 Å and 1 Zr at 2.38 Å. One Sr has 1 O at 2.18 Å, 4 O at 2.33 to 2.60 Å, 1 N at 2.71 Å and 1 O at 2.76 Å, and lies 0.84 Å from a site of Zr, which in the perfect crystal has 7 neighbours at a mean 2.15 Å. A site of O, which in the perfect crystal has 3 neighbours at a mean 2.08 Å, is empty, with 1 Sr at 1.44 Å and 2 Zr at 2.34 to 2.41 Å from its middle. The host's other largest moves are O by 0.47 Å, O by 0.45 Å, O by 0.40 Å and O by 0.36 Å.", "nearest_atoms_Å": ["Sr -0.57 0.70 -0.48", "N -0.18 -1.79 0.51", "O 0.25 -1.56 -0.63", "O 0.07 -0.91 1.35", "O -1.86 1.67 -1.94", "O -2.21 1.65 0.88", "Zr 2.11 2.80 -0.88", "Zr -1.57 -2.33 2.37", "O 1.03 1.63 -2.30", "Zr 1.76 0.43 2.05", "O -1.99 -1.08 -2.03"]}, "Bader_charges_and_volumes_in_HSE06": "N +0.57 e and 6.9 Å³; Sr +1.61 e and 15.6 Å³; the perfect host's O -1.36 e and 12.7 Å³; the perfect host's Zr +2.73 e and 9.8 Å³", "elastic_dipole_eV": {"HSE06": [17.5, 21.8, 18.9, -3.8, 4.3, 2.1], "DD-r²SCAN": [16.7, 22.0, 16.4, -4.0, 4.4, 2.0], "r²SCAN": [16.5, 21.4, 15.9, -3.7, 4.4, 2.1]}, "relaxation_volume_Å3": {"HSE06": 14.2, "DD-r²SCAN": 13.2, "r²SCAN": 13.7}, "relaxation_volume_with_the_Fermi_level_at_the_conduction_band_Å3": {"HSE06": 12.5, "DD-r²SCAN": 14.2, "r²SCAN": 14.1}, "slopes_of_the_formation_energy": {"meV_per_%_of_biaxial_strain": {"(0 0 1)": {"HSE06": -196, "DD-r²SCAN": -205, "r²SCAN": -203}}, "meV_per_%_of_strain_under_uniaxial_stress": {"[1 0 0]": {"HSE06": -41, "DD-r²SCAN": -41, "r²SCAN": -41}}}}, {"charge": 2, "net_spin_μB": 1, "structure_in_HSE06": {"point_group_within_0.04_Å": "1", "in_words": "One N lies between the sites, with 2 O at 1.33 to 1.35 Å. One Sr has 6 O at 2.27 to 2.50 Å, and lies 0.24 Å from a site of Zr, which in the perfect crystal has 7 neighbours at a mean 2.15 Å. A site of O, which in the perfect crystal has 3 neighbours at a mean 2.08 Å, is empty, with 1 Sr at 1.86 Å and 2 Zr at 2.26 to 2.40 Å from its middle. The host's other largest moves are O by 0.54 Å, O by 0.50 Å, O by 0.49 Å and Zr by 0.33 Å. The largest moments, in μB, are 0.56 on N, 0.19 on O and 0.13 on O.", "nearest_atoms_Å": ["Sr -1.00 -1.20 -0.60", "N 0.39 1.47 0.88", "O 0.19 0.67 1.92", "O -0.14 2.68 1.19", "Zr 1.86 1.39 -1.04", "O 0.17 -3.01 -1.33", "O -1.96 0.27 -2.09", "O 0.83 0.28 -2.48", "Zr 1.49 -1.20 1.78", "O -0.28 -1.97 1.56", "O -2.42 0.29 0.72", "O -2.31 -2.50 -2.28", "O -2.76 -2.56 0.54"]}, "Bader_charges_and_volumes_in_HSE06": "N +0.18 e and 8.6 Å³; Sr +1.61 e and 15.5 Å³", "elastic_dipole_eV": {"HSE06": [18.8, 18.5, 22.4, -2.6, 4.1, -3.7], "DD-r²SCAN": [18.2, 19.1, 21.1, -2.5, 4.3, -3.9], "r²SCAN": [17.9, 18.7, 20.4, -2.4, 4.1, -3.8]}, "relaxation_volume_Å3": {"HSE06": 15.6, "DD-r²SCAN": 16.1, "r²SCAN": 16.6}, "relaxation_volume_with_the_Fermi_level_at_the_conduction_band_Å3": {"HSE06": 14.4, "DD-r²SCAN": 16.7, "r²SCAN": 16.8}, "slopes_of_the_formation_energy": {"meV_per_%_of_biaxial_strain": {"(0 0 1)": {"HSE06": -144, "DD-r²SCAN": -143, "r²SCAN": -145}}, "meV_per_%_of_strain_under_uniaxial_stress": {"[1 0 0]": {"HSE06": -64, "DD-r²SCAN": -68, "r²SCAN": -66}}}}], "levels": [{"transition": "(+3/+2)", "above_the_valence_band_eV": {"HSE06": 1.25, "DD-r²SCAN": 1.5, "r²SCAN": 0.6}, "growth_of_its_distance_from_the_valence_band_meV_per_GPa": {"HSE06": 9, "DD-r²SCAN": 18, "r²SCAN": 18}, "growth_of_its_distance_from_the_conduction_band_meV_per_GPa": {"HSE06": -12, "DD-r²SCAN": -16, "r²SCAN": -17}}], "agreement_of_the_methods": "Each of the defect's volumes and slopes has 3 methods. Of the 10 that aren't close to zero, they agree on every sign, and their range is a median 6% of the largest size. They agree on the order of the charges' volumes.", "series_in_HSE06": {"hydrostatic_pressure": {"volume_change_%": [-1.5, 0.0, 1.5], "pressure_GPa": [2.91, 0.0, -3.05], "band_gap_eV": [5.294, 5.296, 5.311], "charge_+3": {"change_in_formation_energy_meV": [252, 0, -289], "the_same_at_the_conduction_band_meV": [246, 0, -244], "mean_distance_from_N_to_its_2_nearest_O_Å": [1.245, 1.246, 1.247], "mean_distance_from_Sr_to_its_3_nearest_O_Å": [2.297, 2.306, 2.315]}, "charge_+2": {"change_in_formation_energy_meV": [291, 0, -307], "the_same_at_the_conduction_band_meV": [286, 0, -277], "mean_distance_from_N_to_its_2_nearest_O_Å": [1.339, 1.34, 1.341], "mean_distance_from_Sr_to_its_6_nearest_O_Å": [2.4, 2.405, 2.413]}, "(+3/+2)_above_the_valence_band_eV": [1.288, 1.249, 1.231]}, "biaxial_strain_on_(0 0 1)": {"strain_%": [-2.0, -1.0, 0.0, 1.0, 2.0], "stress_GPa": [-8.19, -4.09, 0.0, 3.97, 7.74], "volume_change_per_unit_strain": 1.05, "band_gap_eV": [5.553, 5.396, 5.296, 5.226, 5.17], "rise_of_the_valence_top_beyond_its_mean_slope_meV": [-42, -12, 0, -10, -36], "charge_+3": {"change_in_formation_energy_meV": [236, 146, 0, -221, -502], "the_same_at_the_conduction_band_meV": [1006, 446, 0, -431, -880], "mean_distance_from_N_to_its_2_nearest_O_Å": [1.246, 1.246, 1.246, 1.246, 1.246], "mean_distance_from_Sr_to_its_3_nearest_O_Å": [2.281, 2.293, 2.306, 2.32, 2.334]}, "charge_+2": {"change_in_formation_energy_meV": [169, 108, 0, -162, -364], "the_same_at_the_conduction_band_meV": [682, 308, 0, -302, -617], "mean_distance_from_N_to_its_2_nearest_O_Å": [1.336, 1.338, 1.34, 1.341, 1.343], "mean_distance_from_Sr_to_its_6_nearest_O_Å": [2.39, 2.398, 2.405, 2.411, 2.418]}, "(+3/+2)_above_the_valence_band_eV": [1.182, 1.211, 1.249, 1.308, 1.386]}, "uniaxial_stress_along_[1 0 0]": {"strain_%": [-1.0, 0.0, 1.0], "stress_GPa": [-2.3, 0.0, 2.43], "volume_change_per_unit_strain": 0.47, "band_gap_eV": [5.296, 5.296, 5.285], "charge_+3": {"change_in_formation_energy_meV": [33, 0, -65], "the_same_at_the_conduction_band_meV": [32, 0, -98], "mean_distance_from_N_to_its_2_nearest_O_Å": [1.244, 1.246, 1.251], "mean_distance_from_Sr_to_its_3_nearest_O_Å": [2.303, 2.306, 2.314]}, "charge_+2": {"change_in_formation_energy_meV": [61, 0, -72], "the_same_at_the_conduction_band_meV": [61, 0, -94], "mean_distance_from_N_to_its_2_nearest_O_Å": [1.34, 1.34, 1.34], "mean_distance_from_Sr_to_its_6_nearest_O_Å": [2.406, 2.405, 2.405]}, "(+3/+2)_above_the_valence_band_eV": [1.277, 1.249, 1.242]}}, "run_times": ["HSE06 relaxation and search for lower states of the perfect supercell, in the DFT code (144 atoms): 37 s on one H200.", "HSE06 relaxation and search for lower states, in the DFT code, 2 runs (144 atoms): 32 to 39 s each on one H100.", "HSE06 relaxations and searches for lower states under strain of the perfect supercell, in the DFT code, 2 runs (144 atoms): 54 to 107 s each on one H100.", "HSE06 relaxations and searches for lower states under strain of the perfect supercell, in the DFT code (144 atoms): 51 s on one H200.", "HSE06 relaxations and searches for lower states under strain, in the DFT code, 2 runs (144 atoms): 194 to 244 s each on one H100.", "DD-r²SCAN relaxation and search for lower states of the perfect supercell, in the DFT code (144 atoms): 49 s on one H200.", "DD-r²SCAN relaxation and search for lower states, in the DFT code, 2 runs (144 atoms): 41 to 49 s each on one H100.", "r²SCAN relaxation and search for lower states of the perfect supercell, in the DFT code (144 atoms): 147 s on 8 vCPUs (AMD EPYC).", "r²SCAN relaxation and search for lower states, in the DFT code, 2 runs (144 atoms): 355 to 563 s each on 8 vCPUs (AMD EPYC 9755)."]}